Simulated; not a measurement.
{"formula": "PdV4S8", "space_group": "P6_3/mmc", "property": "plasma frequency and Fermi velocity", "method": {"name": "r²SCAN", "program": "The DFT code and BoltzTraP2 26.3.1", "known_error": "In our tests on 28 metals, its plasma frequencies missed the measured ones by 13% in the median and were mostly too high, most of all in the magnets Fe and FeSn, at 1.7 and 2.6 times the measured."}, "notes": ["BoltzTraP2 interpolated the bands from 56 irreducible k-points. The sums over the Fermi surface are at 300 K, without spin–orbit coupling. The plasma frequency is Drude's, unscreened. All electrons are taken to have one mean free path λ, which isn't calculated. Correlations that make electrons heavier are left out.", "These are the figures of the magnetic order that is given, and can change much with that order.", "The remaining notes are on the crystal's structure and ground state.", "Without a U, r²SCAN can turn an insulating sulfide or selenide with moments into a metal, as r²SCAN did GaV₄S₈ in our tests, though most such metals had no gap in HSE06 either.", "r²SCAN can give a metal moments that are too large, or that the real one lacks, and can choose the wrong order."], "structure": {"cell": {"a": 6.419, "c": 12.128}, "sites": [["Pd", "2a", 0, 0, 0], ["V", "2b", 0, 0, 0.25], ["V", "6h", 0.4904, 0.9808, 0.25], ["S", "4f", "1/3", "2/3", 0.124], ["S", "12k", 0.1682, 0.3364, 0.6326]], "relaxed_in": "r²SCAN", "starting_structure": "a guess, made by putting other elements into a known structure and scaling its cell"}, "values": {"plasma_frequency_eV": 1.68, "rms_fermi_velocity_1e5_m_per_s": 1.98, "resistivity_times_mean_free_path_1e-16_ohm_m2": 36.7, "lowest_plasma_frequency_eV": 1.27, "highest_plasma_frequency_eV": 2.28, "resistivity_times_mean_free_path_along_best_axis_1e-16_ohm_m2": 22.5, "resistivity_times_mean_free_path_along_worst_axis_1e-16_ohm_m2": 53.4}, "ground_state": {"method": "r²SCAN", "program": "dft", "energy_above_hull_meV_per_atom": 63, "magnetic_order": "antiferromagnetic"}, "notes_on_the_results": {"notes": ["The plasma frequency is 1.27 eV in the ab plane and 2.28 along c, with a root mean square of 1.68. On their own k-mesh, these sums have 0.46 states per eV and atom at the Fermi level.", "The resistivity times λ is 53.4 × 10⁻¹⁶ Ω m² in the ab plane and 22.5 along c, with a harmonic mean of 36.7.", "The remaining notes are on the crystal's structure and ground state.", "Another structure of this formula, one built by analogy in space group P-1, lies 32 meV per atom below the crystal."]}, "run_times": {"this_property": ["r²SCAN single point with band energies, 3 runs (26 atoms, 256 k-points, spin-polarised): from 82 s (bands at 30 k-points) to 5.8 min (bands at 320 k-points) on 16 vCPUs (Intel Xeon), summing to 8.8 min.", "BoltzTraP2, band interpolation and Boltzmann transport, 2 runs (26 atoms): 3 s (16 bands, 30 irreducible k-points) and 4 s (18 bands, 56 irreducible k-points) on 4 vCPUs (Intel Xeon).", "Together these used 2.4 vCPU-hours."]}}